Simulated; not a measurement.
{"material": "amorphous Y₄₄Si₃₄Al₂₂ oxide", "family": "silicate, aluminate and oxynitride glasses", "design": {"Al": 22, "Mg": 0, "Sr": 0, "La": 0, "Y": 44, "Sc": 0, "Ta": 0, "Ti": 0, "nitrogen": 0}, "nominal_atomic_percent": {"Y": 16.48, "Si": 12.73, "Al": 8.24, "O": 62.55}, "method": "One small cell of this glass, which a learned potential quenched from the melt. r²SCAN in the DFT code relaxed the atoms without spin, in a cell whose volume the potential had set, and HSE06 was run on the result. A gap lies between a cell's highest filled and lowest empty levels at Γ, so tail and defect states count. The formation energy is from the elements' crystals and O₂ and N₂ molecules, with no correction. The quench is many orders of magnitude faster than any real melt's, and the glass has no hydrogen or pores, so a deposited film may be denser or lighter. This composition may crystallise or unmix when it is really melted.", "check_against_measurements": "None of these values has been checked against measurements.", "atoms_in_the_cell": {"Al": 7, "O": 50, "Si": 10, "Y": 13}, "shows_crystalline_order": false, "formation_energy_ev_per_atom": -3.349, "r2scan_gap_ev": 4.413, "hse06_gap_ev": 5.487, "relaxation": {"converged": true, "steps": 7, "energy_change_ev": -0.098, "largest_force_left_ev_per_angstrom": 0.045}, "structure_from_the_learned_potential": {"cubic_cell_side_angstrom": 10.183, "positions_angstrom": {"Al": [[9.781, 6.775, 2.72], [2.646, 9.967, 5.934], [5.409, 6.25, 9.887], [5.488, 3.794, 6.993], [9.926, 9.99, 9.817], [4.781, 6.713, 5.764], [2.705, 9.035, 0.431]], "O": [[3.357, 9.458, 7.511], [4.662, 7.464, 8.832], [3.925, 3.809, 7.833], [9.839, 8.324, 3.492], [0.983, 6.327, 1.708], [6.585, 4.96, 0.298], [8.936, 5.782, 3.983], [9.035, 4.811, 9.108], [8.6, 6.712, 1.386], [6.983, 8.081, 3.328], [6.376, 0.691, 4.058], [3.033, 8.472, 2.042], [3.09, 6.952, 6.733], [0.406, 6.517, 6.855], [6.168, 0.11, 1.301], [8.82, 3.782, 5.775], [9.756, 1.2, 8.761], [8.897, 10.164, 1.093], [1.774, 6.244, 4.508], [3.933, 5.207, 10.108], [4.531, 2.642, 4.131], [8.059, 7.819, 6.533], [4.732, 2.213, 1.58], [4.071, 0.127, 4.929], [3.835, 0.119, 0.011], [1.684, 1.393, 3.693], [9.218, 0.848, 3.767], [5.674, 7.28, 1.145], [5.579, 8.085, 6.502], [4.848, 4.762, 2.6], [9.442, 8.391, 9.367], [6.91, 9.377, 8.534], [1.518, 8.703, 5.567], [6.944, 3.749, 8.06], [0.357, 2.44, 1.637], [7.847, 3.645, 3.161], [1.529, 4.855, 8.99], [2.236, 7.889, 9.288], [6.988, 6.747, 8.605], [8.05, 2.723, 0.071], [0.32, 3.563, 3.983], [1.959, 1.281, 6.559], [8.436, 0.67, 6.319], [1.261, 9.984, 0.486], [2.611, 3.644, 2.589], [5.459, 2.023, 6.422], [5.674, 5.233, 6.046], [2.576, 2.735, 9.672], [5.55, 1.662, 9.277], [4.49, 7.085, 4.097]], "Si": [[1.532, 7.076, 5.846], [6.797, 8.053, 7.585], [4.239, 3.294, 2.689], [7.581, 4.118, 9.562], [3.362, 7.937, 8.086], [5.092, 1.026, 0.499], [3.037, 4.257, 9.173], [1.273, 2.748, 2.919], [5.166, 1.366, 4.909], [8.976, 4.167, 4.193]], "Y": [[10.154, 1.74, 5.645], [2.964, 6.219, 2.7], [0.603, 9.983, 2.605], [6.775, 5.913, 2.578], [7.505, 1.293, 8.126], [7.848, 1.598, 2.213], [0.316, 6.58, 9.789], [3.555, 1.456, 8.19], [7.517, 8.451, 0.47], [0.298, 3.001, 9.735], [5.064, 8.939, 3.038], [8.169, 9.231, 4.753], [8.547, 5.704, 6.971]]}}, "structure_relaxed_by_dft": {"cubic_cell_side_angstrom": 10.183, "positions_angstrom": {"Al": [[9.794, 6.784, 2.732], [2.62, 9.981, 5.954], [5.418, 6.251, 9.868], [5.475, 3.793, 6.998], [9.948, 9.982, 9.799], [4.778, 6.722, 5.765], [2.713, 9.028, 0.433]], "O": [[3.342, 9.458, 7.521], [4.656, 7.486, 8.839], [3.921, 3.796, 7.85], [9.843, 8.34, 3.484], [0.986, 6.318, 1.711], [6.576, 4.939, 0.281], [8.919, 5.81, 3.997], [9.024, 4.808, 9.105], [8.612, 6.695, 1.388], [7.01, 8.115, 3.271], [6.357, 0.672, 4.085], [3.06, 8.455, 2.036], [3.082, 6.954, 6.732], [0.408, 6.512, 6.809], [6.164, 0.113, 1.298], [8.824, 3.795, 5.747], [9.776, 1.208, 8.759], [8.902, 0.021, 1.074], [1.789, 6.259, 4.476], [3.925, 5.223, 10.092], [4.522, 2.629, 4.136], [8.052, 7.81, 6.544], [4.758, 2.217, 1.584], [4.05, 0.125, 4.945], [3.831, 0.132, 0.022], [1.649, 1.405, 3.744], [9.189, 0.848, 3.764], [5.685, 7.252, 1.144], [5.588, 8.095, 6.477], [4.855, 4.754, 2.628], [9.427, 8.383, 9.4], [6.903, 9.369, 8.529], [1.531, 8.703, 5.55], [6.946, 3.728, 8.042], [0.368, 2.406, 1.656], [7.877, 3.657, 3.136], [1.527, 4.834, 9.017], [2.216, 7.887, 9.288], [6.962, 6.73, 8.589], [8.062, 2.715, 0.063], [0.328, 3.606, 3.953], [1.932, 1.284, 6.582], [8.468, 0.677, 6.328], [1.263, 9.965, 0.489], [2.618, 3.617, 2.568], [5.43, 2.012, 6.432], [5.657, 5.241, 6.072], [2.583, 2.723, 9.68], [5.555, 1.661, 9.278], [4.502, 7.092, 4.096]], "Si": [[1.553, 7.078, 5.822], [6.783, 8.045, 7.584], [4.245, 3.29, 2.689], [7.57, 4.098, 9.545], [3.349, 7.934, 8.095], [5.094, 1.029, 0.496], [3.034, 4.247, 9.186], [1.28, 2.747, 2.934], [5.144, 1.355, 4.923], [8.984, 4.199, 4.176]], "Y": [[10.146, 1.766, 5.612], [2.998, 6.227, 2.669], [0.58, 10.013, 2.588], [6.79, 5.916, 2.552], [7.532, 1.259, 8.134], [7.822, 1.601, 2.221], [0.3, 6.565, 9.813], [3.553, 1.456, 8.193], [7.531, 8.457, 0.507], [0.292, 2.997, 9.773], [5.071, 8.957, 3.082], [8.18, 9.21, 4.767], [8.558, 5.726, 6.956]]}}, "run_times": ["a learned potential's quench at 7 K/ps in LAMMPS, 4 melts to a run, 4 runs (398 to 403 atoms): 3,659 to 4,357 s each on 4 vCPUs (AMD EPYC).", "a learned potential's quench of 6 small cells in LAMMPS (80 atoms): 212 s on 4 vCPUs (AMD EPYC).", "r²SCAN relaxation, 6 runs (80 to 83 atoms): 38 to 62 s each on 16 vCPUs (Intel Xeon).", "r²SCAN single point, 6 runs (80 to 83 atoms): 9 to 16 s each on 16 vCPUs (Intel Xeon).", "HSE06 single point, 6 runs (80 to 83 atoms): 23 to 42 s each on 16 vCPUs (Intel Xeon)."]}